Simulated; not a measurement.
{"step": "Al(CH2CHCH2)(CH3)* → Al(CH2CHCH2)* + CH3*", "face": "RhAl(110)", "method": "r²SCAN+rVV10 single points in two plane-wave PAW programs, our DFT code and VASP 6.6.1 (at 600 eV, mostly on its GW or hard potentials, with real-space projectors and from a rough start in RPBE), on a saddle and the minima on its two sides, as rev-vdW-DF2 made them from a learned potential's path. They share the slab of 64 atoms, the k-mesh and the smearing. Both values are without spin, so that they can be compared. rev-vdW-DF2 found no moment at the saddle, though r²SCAN may have a lower, magnetic state. The minima needn't be the lowest states of the reactants and products, and a star marks what is adsorbed. This tests the programs, and says nothing of the functional's own error.", "bonded": {"before": "Al to 2 Al and 2 Rh; C to 1 Rh", "top": "Al to 2 Al and 2 Rh; C to 1 Al", "after": "Al to 2 Al and 2 Rh; C to 1 Al and 2 Rh"}, "top_above_the_minimum_before_it_eV": {"our DFT code": 0.998, "VASP": 0.998, "difference": "0.000 eV, 0.0% of their mean size"}, "top_above_the_minimum_after_it_eV": {"our DFT code": 0.575, "VASP": 0.577, "difference": "0.002 eV, 0.3% of their mean size"}, "run_times": ["r²SCAN+rVV10 single point on a slab in our DFT code, with a search for lower electronic states, 3 runs (77 atoms): 103 to 241 s each on 16 vCPUs (AMD EPYC, Intel Xeon)."]}